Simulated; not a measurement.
{"material": "Fm-3m KH(100) on P6₃/mmc WSe₂(0001)", "family": "junctions of semiconductors and insulators", "design": {"substrate": "WSe2", "film": "KH", "fit": 1}, "method": "One abrupt interface between two stoichiometric slabs in vacuum, at 0 K, with the film strained to the substrate. Indices are on the axes of each space group's standard setting. Each crystal was relaxed beforehand in r²SCAN+rVV10 in VASP. The learned potential PET-MAD ranked its faces and endings, and with D3 chose the arrangement, and but for magnetic metals and some other magnets set the film's thinning and inner displacements and each slab's far face, which DFT holds as they are. r²SCAN+rVV10 in our DFT code (PAW, 480 eV, dipole correction) relaxed up to 6 Å on each side of the interface, and the same atoms of each slab alone, for up to three pairs of endings. The values are those of the pair with the highest work of separation less the cost of its two cuts, which is the potential's less what the bare slabs gain in DFT. Band edges are those of the unstrained bulk crystals in HSE06, plus any spin–orbit shift from r²SCAN in VASP, lined up by the atoms' potentials in each slab's middle, and followed to the interface along any field there.", "check_against_measurements": {"summary": "The valence offsets were compared with published measurements on 103 pairs, whatever face was measured, and the conduction offsets on 40, many of them derived from measured gaps. They were 0.91 and 0.93 eV off (root mean square). Half of the valence offsets were within 0.38 eV, but 19 missed by over 1 eV, and the worst by 3.9 eV. Sorted afterwards, those with a face that is said to be made neutral by a partly filled plane, or with a warning of a field, did no better than predicting no change, and those with a gap of over 6 eV were about 1.2 eV off. The work and the dipole are unchecked. About a fifth of the library was added after this comparison: most of its magnets, ordered alloys and semimetals, every crystal of over 24 atoms, and those with Pr, Nd or a noble gas.", "properties": {"valence offset": {"bar": "missed, with a mean error in a change of 0.92 eV, against a bar of 0.35 and 1.76 for predicting no change", "least_change_taken_as_resolved": "0.95 eV"}, "conduction offset": {"bar": "missed, with a mean error in a change of 0.70 eV, against a bar of 0.35 and 1.42 for predicting no change", "least_change_taken_as_resolved": "0.95 eV"}}}, "known_limit": "Our DFT code often warns that a k-mesh, which is shifted off Γ, lacks the crystal's symmetry. For 107 bulk crystals with that warning, the HSE06 gaps were within 0.1 eV of VASP's. Its effect on the slabs is untested.", "warnings": ["Nothing tests how far the two crystals would react in time, or whether this interface could be grown. Other faces, endings or oxygen contents can give very different values."], "substrate": {"formula": "WSe2", "space_group": "P6_3/mmc", "lattice_lengths_A": [3.299, 3.299, 13.083], "face": "(0001)", "cells_in_the_ending": 1, "outer_planes_before_relaxing": "Se, W at 1.7 Å", "on_the_relaxed_bare_face": "each element's outermost atom lies at a depth of 0.0 Å for Se and 1.7 Å for W", "hse06_gap_eV": 1.42, "r2scan_rvv10_gap_without_spin_orbit_coupling_eV": 1.12, "spin_orbit_coupling_included": true, "bare_ionisation_energy_eV": 5.12, "bare_electron_affinity_eV": 3.7}, "film": {"formula": "KH", "space_group": "Fm-3m", "lattice_lengths_A": [5.623, 5.623, 5.623], "face": "(100)", "cells_in_the_ending": 1, "outer_planes_before_relaxing": "KH, KH at 2.8 Å", "on_the_relaxed_bare_face": "each element's outermost atom lies at a depth of 0.0 Å for K and 0.0 Å for H", "note": "The lattice lengths are the unstrained crystal's, and the bare levels the strained film's.", "hse06_gap_eV": 4.51, "r2scan_rvv10_gap_without_spin_orbit_coupling_eV": 3.82, "spin_orbit_coupling_included": false, "bare_ionisation_energy_eV": 4.4, "bare_electron_affinity_eV": -0.11}, "fit": "3 cells of KH(100) on 5 of WSe₂(0001), with [001] along [1-100], in 47.1 Å² and 102 atoms; the film is strained by +1.6% and −2.2% in the plane and +0.3% along its normal", "values": {"valence_offset_eV": 0.17, "conduction_offset_eV": 3.26, "work_of_separation_J_per_m2": 0.26, "shortest_distance_across_A": 3.48, "interface_dipole_eV": -0.55, "alignment": "staggered (type II), with the lower conduction edge in WSe₂ and the higher valence edge in KH"}, "standard_errors": {}, "definitions": {"valence_offset_eV": "The film's valence edge less the substrate's.", "conduction_offset_eV": "The film's conduction edge less the substrate's.", "work_of_separation_J_per_m2": "The energy to part the interface into two relaxed slabs, with the film still strained.", "shortest_distance_across_A": "The shortest distance between an atom of the substrate and one of the film.", "interface_dipole_eV": "How far joining raises the film's levels against the substrate's, from where a common vacuum level puts them."}, "search": ["the learned potential PET-MAD, with D3's dispersion, relaxed 32 placings, and has a work of separation of 0.48 J/m² for this one", "WSe₂ ends, before relaxing and in one cell of its face, in Se, W at 1.7 Å", "KH ends, before relaxing and in one cell of its face, in KH, KH at 2.8 Å"], "other_endings": [], "bonding": "shortest distance across 3.48 Å (K–Se, the film's atom first); contacts within 1.17 times their covalent radii and 0.7 Å of both atoms' shortest: K–Se 10.6 per nm² at 3.48–3.66 Å", "structure": {"cell_A": [[0.0, 5.715, 0.0], [-8.248, -2.857, 0.0], [0.0, 0.0, 57.6]], "symbols": "Se W Se Se W Se Se W Se Se W Se Se W Se Se W Se Se W Se Se W Se Se W Se Se W Se Se W Se Se W Se Se W Se Se W Se Se W Se Se W Se Se W Se Se W Se Se W Se Se W Se K H K H K H K H K H K H K H K H K H K H K H K H K H K H K H K H K H K H K H K H K H", "substrate_atoms": 60, "positions_from_the_learned_potential_A": [[-4.94, 0.95, 7.19], [-6.59, 1.9, 8.85], [-4.95, 0.95, 10.52], [-6.6, 1.9, 13.83], [-4.95, 0.95, 15.5], [-6.6, 1.9, 17.16], [-4.95, 0.95, 20.37], [-6.6, 1.9, 22.04], [-4.95, 0.95, 23.71], [-6.62, 1.92, 27.02], [-4.97, 0.96, 28.68], [-6.61, 1.92, 30.34], [-1.64, 0.95, 7.19], [-3.3, 1.9, 8.85], [-1.65, 0.95, 10.52], [-3.3, 1.9, 13.83], [-1.65, 0.95, 15.5], [-3.3, 1.9, 17.16], [-1.65, 0.95, 20.37], [-3.3, 1.9, 22.04], [-1.65, 0.95, 23.71], [-3.32, 1.92, 27.02], [-1.67, 0.97, 28.68], [-3.32, 1.91, 30.34], [-3.29, 3.8, 7.19], [-4.95, -0.96, 8.85], [-3.3, 3.8, 10.52], [-4.95, -0.95, 13.83], [-3.3, 3.81, 15.5], [-4.95, -0.95, 17.16], [-3.3, 3.81, 20.37], [-4.95, -0.95, 22.04], [-3.3, 3.81, 23.71], [-4.97, -0.94, 27.02], [-3.32, 3.82, 28.68], [-4.97, -0.94, 30.33], [-6.59, -1.91, 7.19], [-8.24, -0.96, 8.85], [-6.59, -1.91, 10.52], [-0.0, 1.9, 13.83], [-6.6, -1.9, 15.5], [-0.0, 1.9, 17.16], [-6.6, -1.9, 20.37], [-0.0, 1.9, 22.04], [-6.6, -1.9, 23.71], [-0.02, 1.92, 27.02], [-6.62, -1.89, 28.68], [-0.02, 1.91, 30.34], [-8.24, 0.95, 7.19], [-1.65, 4.76, 8.85], [-8.24, 0.95, 10.52], [-1.65, 4.76, 13.83], [-0.0, 3.81, 15.5], [-1.65, 4.76, 17.16], [-0.0, 3.81, 20.37], [-1.65, 4.76, 22.04], [-0.0, 3.81, 23.71], [-1.67, 4.77, 27.02], [-0.02, 3.82, 28.68], [-1.67, 4.77, 30.33], [-4.46, 3.35, 50.41], [-4.47, 0.48, 50.36], [-4.45, 0.5, 47.59], [-1.71, 0.49, 47.59], [-4.46, 3.35, 44.78], [-4.46, 0.49, 44.78], [-4.46, 0.49, 41.96], [-7.21, 0.49, 41.96], [-4.46, 3.35, 39.14], [-4.46, 0.49, 39.14], [-4.46, 0.5, 36.3], [-4.46, 3.35, 36.4], [-4.47, 3.33, 33.43], [-4.47, 0.49, 33.66], [-1.71, 0.49, 50.41], [-1.72, 3.34, 50.36], [-1.7, 3.35, 47.59], [-7.21, 0.49, 47.59], [-1.71, 0.49, 44.78], [-1.71, 3.35, 44.78], [-1.71, 3.35, 41.96], [-4.46, 3.35, 41.96], [-1.71, 0.49, 39.14], [-1.71, 3.35, 39.14], [-1.71, 3.36, 36.29], [-1.72, 0.5, 36.4], [-1.72, 0.52, 33.43], [-1.72, 3.33, 33.64], [-7.21, 0.49, 50.41], [-7.21, -2.37, 50.36], [-7.2, -2.36, 47.59], [-4.46, 3.35, 47.59], [-7.21, 0.49, 44.78], [-7.21, -2.37, 44.78], [-7.21, -2.37, 41.96], [-1.71, 0.49, 41.96], [-7.21, 0.49, 39.14], [-7.21, -2.37, 39.14], [-7.21, -2.37, 36.3], [-7.21, 0.49, 36.4], [-7.22, 0.48, 33.42], [-7.22, -2.37, 33.66]], "relaxed_positions_A": [[-4.94, 0.95, 7.19], [-6.59, 1.9, 8.85], [-4.95, 0.95, 10.52], [-6.6, 1.9, 13.83], [-4.95, 0.95, 15.5], [-6.6, 1.9, 17.16], [-4.95, 0.95, 20.37], [-6.6, 1.9, 22.04], [-4.95, 0.95, 23.71], [-6.61, 1.9, 26.99], [-4.96, 0.95, 28.66], [-6.6, 1.91, 30.33], [-1.64, 0.95, 7.19], [-3.3, 1.9, 8.85], [-1.65, 0.95, 10.52], [-3.3, 1.9, 13.83], [-1.65, 0.95, 15.5], [-3.3, 1.9, 17.16], [-1.65, 0.95, 20.37], [-3.3, 1.9, 22.04], [-1.65, 0.95, 23.71], [-3.31, 1.9, 26.99], [-1.66, 0.95, 28.66], [-3.31, 1.9, 30.33], [-3.29, 3.8, 7.19], [-4.95, -0.96, 8.85], [-3.3, 3.8, 10.52], [-4.95, -0.95, 13.83], [-3.3, 3.81, 15.5], [-4.95, -0.95, 17.16], [-3.3, 3.81, 20.37], [-4.95, -0.95, 22.04], [-3.3, 3.81, 23.71], [-4.96, -0.96, 26.99], [-3.31, 3.81, 28.66], [-4.96, -0.95, 30.33], [-6.59, -1.91, 7.19], [-8.24, -0.96, 8.85], [-6.59, -1.91, 10.52], [0.0, 1.9, 13.83], [-6.6, -1.9, 15.5], [0.0, 1.9, 17.16], [-6.6, -1.9, 20.37], [0.0, 1.9, 22.04], [-6.6, -1.9, 23.71], [-0.01, 1.9, 26.99], [-6.61, -1.91, 28.66], [-0.01, 1.9, 30.33], [-8.24, 0.95, 7.19], [-1.65, 4.76, 8.85], [-8.24, 0.95, 10.52], [-1.65, 4.76, 13.83], [0.0, 3.81, 15.5], [-1.65, 4.76, 17.16], [0.0, 3.81, 20.37], [-1.65, 4.76, 22.04], [0.0, 3.81, 23.71], [-1.66, 4.76, 27.0], [-0.01, 3.81, 28.66], [-1.66, 4.76, 30.32], [-4.46, 3.35, 50.4], [-4.47, 0.49, 50.35], [-4.45, 0.5, 47.58], [-1.71, 0.49, 47.58], [-4.46, 3.35, 44.77], [-4.46, 0.49, 44.77], [-4.46, 0.49, 41.95], [-7.21, 0.49, 41.95], [-4.46, 3.35, 39.13], [-4.46, 0.49, 39.13], [-4.46, 0.49, 36.32], [-4.46, 3.35, 36.32], [-4.46, 3.34, 33.49], [-4.46, 0.5, 33.55], [-1.71, 0.49, 50.4], [-1.72, 3.34, 50.35], [-1.7, 3.36, 47.58], [-7.21, 0.49, 47.58], [-1.71, 0.49, 44.77], [-1.71, 3.35, 44.77], [-1.71, 3.35, 41.95], [-4.46, 3.35, 41.95], [-1.71, 0.49, 39.13], [-1.71, 3.35, 39.13], [-1.71, 3.35, 36.32], [-1.71, 0.49, 36.32], [-1.71, 0.51, 33.47], [-1.71, 3.34, 33.56], [-7.21, 0.49, 50.4], [-7.22, -2.37, 50.35], [-7.2, -2.36, 47.58], [-4.46, 3.35, 47.58], [-7.21, 0.49, 44.77], [-7.21, -2.37, 44.77], [-7.21, -2.37, 41.95], [-1.71, 0.49, 41.95], [-7.21, 0.49, 39.13], [-7.21, -2.37, 39.13], [-7.21, -2.37, 36.32], [-7.21, 0.49, 36.32], [-7.22, 0.48, 33.49], [-7.21, -2.36, 33.54]], "largest_force_eV_per_A": 0.04}, "run_times": ["structure search with the learned potential PET-MAD and D3 (102 atoms): 134 s on 16 vCPUs (AMD EPYC).", "r²SCAN+rVV10 potentials and edges of a bulk crystal in our DFT code, 2 runs (2 to 6 atoms): 6 s each on 16 vCPUs (AMD EPYC, Intel Xeon).", "HSE06 band edges of a bulk crystal in our DFT code, 2 runs (2 to 6 atoms): 4 to 15 s each on 16 vCPUs (AMD EPYC).", "r²SCAN+rVV10 relaxation of a slab in our DFT code, 3 runs (42 to 102 atoms): 17 to 224 s each on 16 vCPUs (AMD EPYC).", "r²SCAN+rVV10 single point of a slab in our DFT code, 3 runs (42 to 102 atoms): 16 to 183 s each on 16 vCPUs (AMD EPYC)."]}